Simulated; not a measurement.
{"material": "R-3m PtTe(0001) on P4₂/nmc ZrO₂(001)", "family": "metals on semiconductors and insulators", "design": {"substrate": "ZrO2 P4_2/nmc", "film": "PtTe", "fit": 1}, "method": "One abrupt interface between two stoichiometric slabs in vacuum, at 0 K, with the film strained to the substrate. Indices are on the axes of each space group's standard setting. Each crystal was relaxed beforehand in r²SCAN+rVV10 in VASP. The learned potential PET-MAD ranked its faces and endings, and with D3 chose the arrangement, and but for magnetic metals and some other magnets set the film's thinning and inner displacements and each slab's far face, which DFT holds as they are. r²SCAN+rVV10 in our DFT code (PAW, 480 eV, dipole correction) relaxed up to 6 Å on each side of the interface, and the same atoms of each slab alone, for up to three pairs of endings. The values are those of the pair with the highest work of separation less the cost of its two cuts, which is the potential's less what the bare slabs gain in DFT. Band edges are those of the unstrained bulk crystals in HSE06, plus any spin–orbit shift from r²SCAN in VASP, lined up by the atoms' potentials in each slab's middle, and followed to the interface along any field there.", "check_against_measurements": {"summary": "The barriers were compared with published measurements on 249 pairs, whatever face was measured and with a pair's two barriers related by its measured gap, and were 0.45 eV off for electrons and 0.53 for holes (root mean square), with the largest misses on wide gaps. Their differences between two substrates under one metal beat predicting none, though for electrons only narrowly without the gaps of over 5 eV, but those between two metals on one substrate didn't: they were 0.44 eV off against 0.38, though 70% of those measured at 0.2 eV or more had the right sign. The works were compared with those of 62 pairs, mostly from liquid drops on ceramics or glass and then raised by 28% (the median by which the solid metals' calculated surface energies exceed their liquids' measured surface tensions), and were 0.76 J/m² too high on average, most of all on nitrides, SiC and diamond, and their differences were worse than predicting none (1.04 against 0.54 J/m²). The dipole is unchecked. Where two metals' barriers were calculated to differ by 0.65 eV or more, the measured difference was typically a third of that, so a ranking of metals is the calculation's, and may not hold in real contacts. The 25 electron barriers that were calculated at 0.6 eV or less, with 1.5 eV or more for holes, were 0.5 eV too low on average. About a fifth of the library was added after this comparison: most of its magnets, ordered alloys and semimetals, every crystal of over 24 atoms, and those with Pr, Nd or a noble gas. Eleven electron barriers with those metals, seven of them Cr's, were then 0.77 eV off, or 0.43 without Cr on BN, which was 2.2 eV too low. Three more were stopped unfinished.", "properties": {"electron barrier": {"bar": "missed, with an error in a change of substrate of 0.63 eV, against a bar of 0.40 and 1.31 for predicting no change", "least_change_taken_as_resolved": "0.65 eV"}, "hole barrier": {"bar": "missed, with an error in a change of substrate of 0.80 eV, against a bar of 0.40 and 1.71 for predicting no change", "least_change_taken_as_resolved": "0.8 eV"}}, "failed": {"a barrier's change between two metals on one substrate": "an error of 0.44 eV, against a bar of 0.40 and 0.38 for predicting no change", "work of separation": "an error in a change of 1.04 J/m², against a bar of 0.45 and 0.54 for predicting no change"}}, "known_limit": "Against measurements of liquid metals on crystals with a gap, this method's works of separation did worse than predicting no change. They are those of ideal, clean faces, and can be many times the measured ones, above all on diamond, SiC and nitrides.", "warnings": ["Nothing tests how far the two crystals would react in time, or whether this interface could be grown. Other faces, endings or oxygen contents can give very different values."], "substrate": {"formula": "ZrO2", "space_group": "P4_2/nmc", "lattice_lengths_A": [3.596, 3.596, 5.201], "face": "(001)", "cells_in_the_ending": 1, "outer_planes_before_relaxing": "O, Zr at 1.0 Å, O at 2.1 Å, O at 2.6 Å", "on_the_relaxed_bare_face": "each element's outermost atom lies at a depth of 0.0 Å for O and 0.9 Å for Zr", "hse06_gap_eV": 5.69, "r2scan_rvv10_gap_without_spin_orbit_coupling_eV": 4.58, "spin_orbit_coupling_included": true, "bare_ionisation_energy_eV": 8.89, "bare_electron_affinity_eV": 3.2}, "film": {"formula": "PtTe", "space_group": "R-3m", "lattice_lengths_A": [3.96, 3.96, 20.328], "face": "(0001)", "cells_in_the_ending": 1, "outer_planes_before_relaxing": "Te, Pt at 1.2 Å, Pt at 2.7 Å", "on_the_relaxed_bare_face": "each element's outermost atom lies at a depth of 0.0 Å for Te and 1.1 Å for Pt", "note": "The lattice lengths are the unstrained crystal's, and the bare levels the strained film's.", "bare_work_function_eV": 4.89}, "fit": "7 cells of PtTe(0001) on 8 of ZrO₂(001), with [10-10] along [100], in 103.4 Å² and 224 atoms; the film is strained by +4.9% and +3.8% in the plane and −4.9% along its normal", "values": {"electron_barrier_eV": 2.3, "hole_barrier_eV": 3.39, "work_of_separation_J_per_m2": 0.41, "shortest_distance_across_A": 3.08, "interface_dipole_eV": -0.62}, "standard_errors": {}, "definitions": {"electron_barrier_eV": "The substrate's conduction edge less the Fermi level.", "hole_barrier_eV": "The Fermi level less the substrate's valence edge.", "work_of_separation_J_per_m2": "The energy to part the interface into two relaxed slabs, with the film still strained.", "shortest_distance_across_A": "The shortest distance between an atom of the substrate and one of the film.", "interface_dipole_eV": "How far joining raises the film's levels against the substrate's, from where a common vacuum level puts them."}, "search": ["the learned potential PET-MAD, with D3's dispersion, relaxed 32 placings, and has a work of separation of 0.50 J/m² for this one", "ZrO₂ ends, before relaxing and in one cell of its face, in O, Zr at 1.0 Å, O at 2.1 Å, O at 2.6 Å", "PtTe ends, before relaxing and in one cell of its face, in Te, Pt at 1.2 Å, Pt at 2.7 Å"], "other_endings": [], "bonding": "shortest distance across 3.08 Å (Te–O, the film's atom first); contacts within 1.17 times their covalent radii and 0.7 Å of both atoms' shortest: Te–Zr 3.9 per nm² at 3.49–3.55 Å", "structure": {"cell_A": [[-7.192, 0.0, 0.0], [-3.596, -14.383, 0.0], [0.0, 0.0, 43.2]], "symbols": "O Zr O O Zr O O Zr O O Zr O O Zr O O Zr O O Zr O O Zr O O Zr O O Zr O O Zr O O Zr O O Zr O O Zr O O Zr O O Zr O O Zr O O Zr O O Zr O O Zr O O Zr O O Zr O O Zr O O Zr O O Zr O O Zr O O Zr O O Zr O O Zr O O Zr O O Zr O O Zr O O Zr O O Zr O O Zr O O Zr O O Zr O O Zr O O Zr O O Zr O O Zr O O Zr O O Zr O O Zr O O Zr O O Zr O O Zr O O Zr O O Zr O O Zr O O Zr O O Zr O O Zr O O Zr O O Zr O O Zr O Te Pt Pt Te Te Pt Pt Te Te Pt Pt Te Te Pt Pt Te Te Pt Pt Te Te Pt Pt Te Te Pt Pt Te Te Pt Pt Te Te Pt Pt Te Te Pt Pt Te Te Pt Pt Te Te Pt Pt Te Te Pt Pt Te Te Pt Pt Te", "substrate_atoms": 168, "positions_from_the_learned_potential_A": [[-5.41, -10.78, 6.51], [-5.41, -8.98, 7.46], [-7.21, -8.98, 8.4], [-5.41, -10.78, 9.13], [-7.21, -10.79, 10.1], [-7.2, -8.99, 11.11], [-5.4, -10.79, 11.71], [-5.39, -8.99, 12.72], [-7.19, -8.99, 13.76], [-5.39, -10.79, 14.28], [-7.19, -10.79, 15.32], [-7.19, -8.99, 16.36], [-5.39, -10.79, 16.88], [-5.39, -8.99, 17.92], [-7.19, -8.97, 18.95], [-5.41, -10.77, 19.54], [-7.19, -10.77, 20.53], [-7.48, -8.98, 21.49], [-5.68, -10.78, 22.29], [-5.38, -9.0, 23.2], [-7.23, -8.98, 24.14], [-5.41, -7.18, 6.51], [-5.41, -5.39, 7.46], [-7.21, -5.38, 8.4], [-5.41, -7.18, 9.13], [-7.21, -7.19, 10.1], [-7.2, -5.39, 11.11], [-5.4, -7.19, 11.71], [-5.39, -5.39, 12.72], [-7.19, -5.39, 13.76], [-5.39, -7.19, 14.28], [-7.19, -7.19, 15.32], [-7.19, -5.39, 16.36], [-5.39, -7.19, 16.88], [-5.39, -5.39, 17.92], [-7.19, -5.37, 18.95], [-5.41, -7.17, 19.55], [-7.19, -7.18, 20.53], [-7.32, -5.38, 21.52], [-5.66, -7.19, 22.32], [-5.88, -5.39, 23.24], [-7.66, -5.39, 24.17], [-5.41, -3.59, 6.51], [-5.41, -1.79, 7.46], [-7.21, -1.79, 8.4], [-5.41, -3.59, 9.13], [-7.21, -3.59, 10.1], [-7.2, -1.8, 11.11], [-5.4, -3.6, 11.71], [-5.39, -1.8, 12.72], [-7.19, -1.8, 13.76], [-5.39, -3.6, 14.28], [-7.19, -3.6, 15.32], [-7.19, -1.8, 16.36], [-5.39, -3.6, 16.88], [-5.39, -1.8, 17.92], [-7.19, -1.78, 18.95], [-5.41, -3.57, 19.56], [-7.19, -3.58, 20.54], [-7.46, -1.79, 21.5], [-5.68, -3.58, 22.35], [-5.39, -1.77, 23.22], [-7.26, -1.76, 24.16], [-9.01, -10.78, 6.51], [-9.01, -8.98, 7.46], [-3.61, -8.98, 8.4], [-9.01, -10.78, 9.13], [-3.61, -10.79, 10.1], [-3.6, -8.99, 11.11], [-8.99, -10.79, 11.71], [-8.99, -8.99, 12.72], [-3.6, -8.99, 13.76], [-8.99, -10.79, 14.28], [-3.6, -10.79, 15.32], [-3.6, -8.99, 16.36], [-8.99, -10.79, 16.88], [-8.99, -8.99, 17.92], [-3.59, -8.97, 18.95], [-9.0, -10.77, 19.54], [-3.59, -10.77, 20.52], [-3.89, -8.98, 21.5], [-9.25, -10.77, 22.28], [-8.98, -8.96, 23.18], [-3.61, -8.97, 24.13], [-1.82, -7.18, 6.51], [-1.81, -5.39, 7.46], [-3.61, -5.38, 8.4], [-1.81, -7.18, 9.13], [-3.61, -7.19, 10.1], [-3.6, -5.39, 11.11], [-1.8, -7.19, 11.71], [-1.8, -5.39, 12.72], [-3.6, -5.39, 13.76], [-1.8, -7.19, 14.28], [-3.6, -7.19, 15.32], [-3.6, -5.39, 16.36], [-1.8, -7.19, 16.88], [-1.8, -5.39, 17.92], [-3.6, -5.37, 18.94], [-1.81, -7.16, 19.54], [-3.59, -7.18, 20.52], [-3.75, -5.38, 21.5], [-2.06, -7.17, 22.27], [-2.26, -5.37, 23.19], [-4.01, -5.37, 24.13], [-1.82, -3.59, 6.51], [-1.81, -1.79, 7.46], [-3.61, -1.79, 8.4], [-1.81, -3.59, 9.13], [-3.61, -3.59, 10.1], [-3.6, -1.8, 11.11], [-1.8, -3.6, 11.71], [-1.8, -1.8, 12.72], [-3.6, -1.8, 13.76], [-1.8, -3.6, 14.28], [-3.6, -3.6, 15.32], [-3.6, -1.8, 16.36], [-1.8, -3.6, 16.88], [-1.8, -1.8, 17.92], [-3.59, -1.78, 18.95], [-1.81, -3.57, 19.54], [-3.59, -3.58, 20.52], [-3.91, -1.79, 21.5], [-2.05, -3.58, 22.26], [-1.8, -1.79, 23.18], [-3.61, -1.78, 24.13], [-5.41, -14.38, 6.51], [-5.41, -12.58, 7.46], [-7.21, -12.58, 8.4], [-5.41, -14.37, 9.13], [-7.21, -14.38, 10.1], [-7.2, -12.58, 11.11], [-5.4, -14.38, 11.71], [-5.39, -12.59, 12.72], [-7.19, -12.59, 13.76], [-1.8, 0.0, 14.28], [-3.6, 0.0, 15.32], [-7.19, -12.59, 16.36], [-1.8, 0.0, 16.88], [-5.39, -12.59, 17.92], [-7.19, -12.57, 18.94], [-5.4, -14.36, 19.54], [-7.18, -14.38, 20.52], [-7.34, -12.58, 21.5], [-5.65, -14.38, 22.27], [-5.88, -12.59, 23.2], [-7.63, -12.61, 24.14], [-9.01, -14.38, 6.51], [-9.01, -12.58, 7.46], [-3.61, -12.58, 8.4], [-9.01, -14.37, 9.13], [-3.61, -14.38, 10.1], [-3.6, -12.58, 11.11], [-8.99, -14.38, 11.71], [-8.99, -12.59, 12.72], [-3.6, -12.59, 13.76], [-5.39, 0.0, 14.28], [0.0, 0.0, 15.32], [-3.6, -12.59, 16.36], [-5.39, 0.0, 16.88], [-8.99, -12.59, 17.92], [-3.6, -12.56, 18.95], [-9.0, -14.36, 19.55], [-10.78, -14.37, 20.53], [-3.73, -12.57, 21.51], [-9.28, -14.36, 22.32], [-9.48, -12.55, 23.22], [-4.06, -12.51, 24.15], [-3.19, -9.72, 36.69], [-1.98, -7.66, 35.57], [-7.96, -9.72, 34.15], [-6.75, -7.66, 33.0], [-1.98, -7.68, 30.32], [-7.96, -9.75, 29.18], [-3.16, -9.71, 27.79], [-1.94, -7.67, 26.63], [-6.79, -11.77, 36.69], [-5.58, -9.72, 35.57], [-4.37, -11.77, 34.15], [-3.16, -9.72, 33.0], [-5.57, -9.72, 30.33], [-4.37, -11.78, 29.16], [-6.76, -11.79, 27.75], [-5.52, -9.74, 26.65], [-3.19, -1.5, 36.69], [-5.58, -13.83, 35.57], [-0.77, -1.5, 34.15], [-10.35, -13.83, 33.0], [-5.59, -13.83, 30.32], [-0.76, -1.5, 29.18], [-3.15, -1.52, 27.78], [-5.55, -13.86, 26.62], [-10.39, -13.83, 36.69], [-9.17, -11.77, 35.57], [-7.96, -13.83, 34.15], [-6.75, -11.77, 33.0], [-9.18, -11.79, 30.33], [-7.97, -13.84, 29.17], [-10.37, -13.83, 27.76], [-9.16, -11.76, 26.65], [-3.19, -5.61, 36.69], [-1.98, -3.55, 35.57], [-7.96, -5.61, 34.15], [-6.75, -3.55, 33.0], [-1.99, -3.56, 30.32], [-7.97, -5.62, 29.17], [-3.16, -5.61, 27.76], [-1.95, -3.56, 26.6], [-6.79, -3.55, 36.69], [-5.58, -1.5, 35.57], [-4.37, -3.55, 34.15], [-3.16, -1.5, 33.0], [-5.57, -1.51, 30.34], [-4.38, -3.57, 29.17], [-6.78, -3.56, 27.77], [-5.52, -1.51, 26.67], [-6.79, -7.66, 36.69], [-5.58, -5.61, 35.57], [-4.37, -7.66, 34.15], [-3.16, -5.61, 33.0], [-5.59, -5.61, 30.34], [-4.37, -7.66, 29.18], [-6.76, -7.69, 27.78], [-5.56, -5.63, 26.68]], "relaxed_positions_A": [[-5.41, -10.78, 6.51], [-5.41, -8.98, 7.46], [-7.21, -8.98, 8.4], [-5.41, -10.78, 9.13], [-7.21, -10.79, 10.1], [-7.2, -8.99, 11.11], [-5.4, -10.79, 11.71], [-5.39, -8.99, 12.72], [-7.19, -8.99, 13.76], [-5.39, -10.79, 14.28], [-7.19, -10.79, 15.32], [-7.19, -8.99, 16.36], [-5.39, -10.79, 16.88], [-5.39, -8.99, 17.92], [-7.19, -8.99, 18.94], [-5.41, -10.78, 19.53], [-7.19, -10.78, 20.54], [-7.41, -8.98, 21.5], [-5.61, -10.79, 22.27], [-5.37, -9.0, 23.2], [-7.22, -8.99, 24.12], [-5.41, -7.18, 6.51], [-5.41, -5.39, 7.46], [-7.21, -5.38, 8.4], [-5.41, -7.18, 9.13], [-7.21, -7.19, 10.1], [-7.2, -5.39, 11.11], [-5.4, -7.19, 11.71], [-5.39, -5.39, 12.72], [-7.19, -5.39, 13.76], [-5.39, -7.19, 14.28], [-7.19, -7.19, 15.32], [-7.19, -5.39, 16.36], [-5.39, -7.19, 16.88], [-5.39, -5.39, 17.92], [-7.2, -5.39, 18.94], [-5.41, -7.19, 19.54], [-7.2, -7.19, 20.54], [-7.28, -5.39, 21.51], [-5.6, -7.19, 22.3], [-5.79, -5.39, 23.22], [-7.57, -5.4, 24.14], [-5.41, -3.59, 6.51], [-5.41, -1.79, 7.46], [-7.21, -1.79, 8.4], [-5.41, -3.59, 9.13], [-7.21, -3.59, 10.1], [-7.2, -1.8, 11.11], [-5.4, -3.6, 11.71], [-5.39, -1.8, 12.72], [-7.19, -1.8, 13.76], [-5.39, -3.6, 14.28], [-7.19, -3.6, 15.32], [-7.19, -1.8, 16.36], [-5.39, -3.6, 16.88], [-5.39, -1.8, 17.92], [-7.19, -1.79, 18.94], [-5.41, -3.59, 19.54], [-7.2, -3.59, 20.54], [-7.4, -1.79, 21.5], [-5.61, -3.59, 22.3], [-5.37, -1.78, 23.2], [-7.23, -1.79, 24.13], [-9.01, -10.78, 6.51], [-9.01, -8.98, 7.46], [-3.61, -8.98, 8.4], [-9.01, -10.78, 9.13], [-3.61, -10.79, 10.1], [-3.6, -8.99, 11.11], [-8.99, -10.79, 11.71], [-8.99, -8.99, 12.72], [-3.6, -8.99, 13.76], [-8.99, -10.79, 14.28], [-3.6, -10.79, 15.32], [-3.6, -8.99, 16.36], [-8.99, -10.79, 16.88], [-8.99, -8.99, 17.92], [-3.59, -8.98, 18.94], [-9.0, -10.78, 19.53], [-3.6, -10.78, 20.53], [-3.84, -8.98, 21.5], [-9.18, -10.77, 22.27], [-8.97, -8.96, 23.19], [-3.6, -8.97, 24.11], [-1.82, -7.18, 6.51], [-1.81, -5.39, 7.46], [-3.61, -5.38, 8.4], [-1.81, -7.18, 9.13], [-3.61, -7.19, 10.1], [-3.6, -5.39, 11.11], [-1.8, -7.19, 11.71], [-1.8, -5.39, 12.72], [-3.6, -5.39, 13.76], [-1.8, -7.19, 14.28], [-3.6, -7.19, 15.32], [-3.6, -5.39, 16.36], [-1.8, -7.19, 16.88], [-1.8, -5.39, 17.92], [-3.6, -5.39, 18.93], [-1.81, -7.19, 19.53], [-3.6, -7.19, 20.53], [-3.7, -5.38, 21.49], [-2.0, -7.18, 22.24], [-2.18, -5.38, 23.18], [-3.93, -5.35, 24.11], [-1.82, -3.59, 6.51], [-1.81, -1.79, 7.46], [-3.61, -1.79, 8.4], [-1.81, -3.59, 9.13], [-3.61, -3.59, 10.1], [-3.6, -1.8, 11.11], [-1.8, -3.6, 11.71], [-1.8, -1.8, 12.72], [-3.6, -1.8, 13.76], [-1.8, -3.6, 14.28], [-3.6, -3.6, 15.32], [-3.6, -1.8, 16.36], [-1.8, -3.6, 16.88], [-1.8, -1.8, 17.92], [-3.59, -1.79, 18.94], [-1.81, -3.59, 19.52], [-3.6, -3.58, 20.53], [-3.85, -1.79, 21.49], [-1.98, -3.59, 22.23], [-1.77, -1.8, 23.18], [-3.59, -1.8, 24.1], [-5.41, -14.38, 6.51], [-5.41, -12.58, 7.46], [-7.21, -12.58, 8.4], [-5.41, -14.37, 9.13], [-7.21, -14.38, 10.1], [-7.2, -12.58, 11.11], [-5.4, -14.38, 11.71], [-5.39, -12.59, 12.72], [-7.19, -12.59, 13.76], [-1.8, 0.0, 14.28], [-3.6, 0.0, 15.32], [-7.19, -12.59, 16.36], [-1.8, 0.0, 16.88], [-5.39, -12.59, 17.92], [-7.2, -12.58, 18.93], [-5.41, -14.38, 19.53], [-7.19, -14.38, 20.53], [-7.29, -12.58, 21.49], [-5.58, -14.38, 22.24], [-5.79, -12.6, 23.2], [-7.55, -12.64, 24.12], [-9.01, -14.38, 6.51], [-9.01, -12.58, 7.46], [-3.61, -12.58, 8.4], [-9.01, -14.37, 9.13], [-3.61, -14.38, 10.1], [-3.6, -12.58, 11.11], [-8.99, -14.38, 11.71], [-8.99, -12.59, 12.72], [-3.6, -12.59, 13.76], [-5.39, 0.0, 14.28], [0.0, 0.0, 15.32], [-3.6, -12.59, 16.36], [-5.39, 0.0, 16.88], [-8.99, -12.59, 17.92], [-3.6, -12.58, 18.94], [-9.01, -14.37, 19.54], [-10.79, -14.38, 20.54], [-3.69, -12.57, 21.5], [-9.21, -14.37, 22.29], [-9.4, -12.56, 23.21], [-3.98, -12.53, 24.13], [-3.3, -9.63, 36.68], [-2.09, -7.57, 35.57], [-8.07, -9.63, 34.15], [-6.86, -7.57, 32.99], [-1.94, -7.69, 30.36], [-7.93, -9.75, 29.2], [-3.16, -9.7, 27.8], [-1.94, -7.65, 26.63], [-6.9, -11.68, 36.68], [-5.69, -9.63, 35.57], [-4.48, -11.68, 34.15], [-3.26, -9.63, 32.99], [-5.54, -9.74, 30.37], [-4.34, -11.78, 29.18], [-6.77, -11.8, 27.77], [-5.53, -9.76, 26.67], [-3.3, -1.41, 36.68], [-5.69, -13.74, 35.57], [-0.88, -1.41, 34.15], [-10.46, -13.74, 32.99], [-5.54, -13.84, 30.35], [-0.73, -1.51, 29.19], [-3.15, -1.52, 27.81], [-5.55, -13.87, 26.63], [-10.49, -13.74, 36.68], [-9.28, -11.68, 35.57], [-8.07, -13.74, 34.15], [-6.86, -11.68, 32.99], [-9.15, -11.81, 30.37], [-7.94, -13.85, 29.19], [-10.36, -13.82, 27.77], [-9.16, -11.74, 26.66], [-3.3, -5.52, 36.68], [-2.09, -3.46, 35.57], [-8.07, -5.52, 34.15], [-6.86, -3.47, 32.99], [-1.94, -3.58, 30.35], [-7.93, -5.63, 29.17], [-3.16, -5.61, 27.78], [-1.95, -3.56, 26.62], [-6.9, -3.46, 36.68], [-5.69, -1.41, 35.57], [-4.48, -3.47, 34.15], [-3.26, -1.41, 32.99], [-5.54, -1.53, 30.38], [-4.35, -3.57, 29.2], [-6.76, -3.55, 27.77], [-5.52, -1.49, 26.69], [-6.9, -7.57, 36.68], [-5.69, -5.52, 35.57], [-4.48, -7.58, 34.15], [-3.26, -5.52, 32.99], [-5.55, -5.63, 30.38], [-4.35, -7.66, 29.2], [-6.76, -7.7, 27.79], [-5.56, -5.63, 26.7]], "largest_force_eV_per_A": 0.066}, "run_times": ["structure search with the learned potential PET-MAD and D3 (224 atoms): 597 s on 16 vCPUs (AMD EPYC).", "r²SCAN+rVV10 potentials and edges of a bulk crystal in our DFT code (6 atoms): 4 s on 16 vCPUs (AMD EPYC).", "HSE06 band edges of a bulk crystal in our DFT code (6 atoms): 6 s on 16 vCPUs (AMD EPYC).", "r²SCAN+rVV10 relaxation of a slab in our DFT code, 3 runs (56 to 224 atoms): 122 to 1,386 s each on 16 vCPUs (AMD EPYC, Intel Xeon).", "r²SCAN+rVV10 single point of a slab in our DFT code (224 atoms): 588 s on 60 vCPUs (Intel Xeon).", "r²SCAN+rVV10 single point of a slab in our DFT code, 2 runs (56 to 168 atoms): 69 to 238 s each on 16 vCPUs (Intel Xeon)."]}